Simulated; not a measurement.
{"formula": "La6Fe2Cu", "space_group": "Immm", "property": "magnetic ordering temperature, exchange couplings and magnons", "method": {"name": "r²SCAN linear response, with a classical Monte Carlo", "program": "The DFT code and UppASD 6.0.2"}, "notes": ["These values belong to the calculated collinear order, which may well not be the real one, and another order would have others.", "The spins are turned slightly, with all the electrons free to relax, and the energy is mapped on E = −Σ J e·e over pairs of unit vectors, so a positive J favours parallel spins.", "In a ferrimagnet the Curie–Weiss temperature describes only the susceptibility far above the transition, and says little about the transition itself.", "The Curie–Weiss temperature is much rougher than an ordering temperature, and can have the wrong sign where couplings compete.", "A coupling's neighbours are the number of such pairs that an atom of its first site has, on average.", "An element's sites are numbered as they come in the structure.", "The remaining notes are on the crystal's structure and ground state.", "r²SCAN can give a metal moments that are too large, or that the real one lacks, and can choose the wrong order."], "caution": "The crystal's structure or ground state is in some doubt; see the notes after the results.", "values": {"curie_temperature_K": 549, "mean_field_temperature_K": 1090, "curie_weiss_temperature_K": 489, "model_keeps_the_order": true, "magnon_bandwidth_meV": 704, "mean_spins_with_what_they_induce_μB": {"Fe1": 1.62, "Fe2": 1.36}, "chief_couplings": [{"pair": "Fe2–Fe2", "distance_Å": 2.25, "neighbours": 1, "spins": "parallel", "J_meV": 186.2}, {"pair": "Fe2–Fe2", "distance_Å": 8.75, "neighbours": 8, "spins": "parallel", "J_meV": 1.7}, {"pair": "Fe1–Fe1", "distance_Å": 2.47, "neighbours": 1, "spins": "parallel", "J_meV": 170.9}, {"pair": "Fe1–Fe1", "distance_Å": 7.41, "neighbours": 1, "spins": "parallel", "J_meV": 9.4}, {"pair": "Fe1–Fe2", "distance_Å": 4.25, "neighbours": 2, "spins": "opposed", "J_meV": -19.6}, {"pair": "Fe1–Fe2", "distance_Å": 6.34, "neighbours": 4, "spins": "opposed", "J_meV": -12.8}, {"pair": "Fe1–Fe2", "distance_Å": 6.44, "neighbours": 2, "spins": "opposed", "J_meV": 7.2}]}, "structure": {"cell": {"a": 10.047, "b": 9.879, "c": 10.39}, "sites": [["La", "8l", 0, 0.3116, 0.2395], ["La", "8m", 0.1919, 0, 0.183], ["La", "8n", 0.272, 0.321, 0], ["Fe", "4g", 0, 0.1249, 0], ["Fe", "4i", 0, 0, 0.3919], ["Cu", "2b", 0, 0.5, 0.5], ["Cu", "2d", 0.5, 0, 0.5]], "relaxed_in": "r²SCAN", "starting_structure": "a guess, made by putting other elements into a known structure and scaling its cell"}, "ground_state": {"method": "r²SCAN", "program": "dft", "energy_above_hull_meV_per_atom": null, "magnetic_order": "ferrimagnetic"}, "notes_on_the_results": {"notes": ["In this calculation it is a metal. The moments on La2 (0.16 μB) and La3 (0.24 μB) count as induced, and not as spins. Induced moments are by Hirshfeld's partitioning.", "All of one atom's couplings add up to: Fe1 +276, Fe2 +289 meV. In such a sum each counts as positive where it favours this order. The model fades them out between 12 and 24 Å, and each sum is of the faded ones, though the chief couplings are given whole. In the model, parallel spins lie 78 meV per spin above this order, with the structure held.", "In the model this order is stable against every small turn, so no spiral, canting or other order lies lower.", "The magnons are from linear spin-wave theory without anisotropy, and the long waves' energy doesn't go as the square of their wavevector, so no stiffness is given for them. The higher magnons would be broadened by the electrons' spin flips.", "The response is on a k-mesh of 192 points, with a smearing of 0.1 eV.", "A metal's distant couplings converge slowly. In our test on 142 metals of up to 16 atoms, by the force theorem, a k-mesh 1.5 times as fine, with the couplings faded out by 36 Å, changed the mean-field temperature by a median 1%. It changed those stiffnesses and magnon speeds that we would give as values by a median 3%, and one in ten by over 14%, and it reversed the order's stability against small turns in 9 of the metals.", "The remaining notes are on the crystal's structure and ground state.", "The energy above the hull isn't given, since it didn't pass our checks.", "The crystal's relaxation moved far from the starting structure."]}, "run_times": {"this_property": ["r²SCAN single point (18 atoms, 3×3×3 k-mesh, spin-polarised, light settings): 51 s on 4 vCPUs (Intel Xeon).", "r²SCAN single point with exchange couplings (18 atoms, 192 k-points, spin-polarised): 16 min on 16 vCPUs (Intel Xeon).", "UppASD, classical Heisenberg Monte Carlo temperature scan with the model's ground state and spin waves (4 spins and 916 couplings per cell, supercells of some thousands of spins): 3.7 min on 2 vCPUs (AMD EPYC).", "Together these used 4.5 vCPU-hours."]}}